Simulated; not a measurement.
{"formula": "Ag2Ru2O7", "space_group": "Fd-3m", "property": "magnetic ground state among collinear orders", "method": {"name": "r²SCAN", "program": "dft", "known_error": "On oxides and halides that come out as metals without a U in our tests, it told rightly whether a magnet has a net moment or is an antiferromagnet in 25 of 44, and gave moments to 32 of 38 that have no magnetic order. Its competing phases and elements may have used any of our builds. Put on one zero, their energies agreed within 0.13 meV per atom in nine of ten, but about one magnetic run in fifty ended in another state."}, "notes": ["The moments are spins alone, and a site's is that within a sphere whose radius is about 0.4 of its atom's shortest bond. That holds only a third to three quarters of a 4d or 5d ion's spin.", "A label such as O1 counts that element's sites, in the structure's order.", "The polarisation is averaged over about 0.1 eV.", "Without a U, r²SCAN can turn an insulating oxide or halide with moments into a metal.", "r²SCAN can give a metal moments that are too large, or that the real one lacks, and can choose the wrong order."], "caution": "Some of these results are doubtful; see the notes after them.", "values": {"magnetic_order": "ferrimagnetic", "kind_of_order_is_decided_in_this_method": true, "net_moment_μB_per_formula_unit": 1.63, "magnetisation_T": 0.15, "site_moments_μB": {"Ag": -0.17, "Ru": [1.16, -1.04], "O1": -0.29, "O2": [0.12, 0.05]}, "spin_polarisation_at_fermi_level_percent": 12, "list_of_orders": [{"order": "parallel spins", "energy_meV_per_magnetic_atom": 0}, {"order": "spins opposed in 2/3 of the Ru–Ru pairs at 3.57 Å and 1/3 at 6.18 Å", "energy_meV_per_magnetic_atom": 2.0}, {"order": "the ground state's order (spins opposed in half of the Ru–Ru pairs at 3.57 Å and half at 6.18 Å)", "energy_meV_per_magnetic_atom": 2.7}, {"order": "spins opposed in 2/3 of the Ru–Ru pairs at 3.57 Å and 2/3 at 6.18 Å", "energy_meV_per_magnetic_atom": 4.3}]}, "structure": {"origin_choice": 2, "cell": {"a": 10.085}, "sites": [["Ag", "16c", 0, 0, 0], ["Ru", "16d", 0.5, 0.5, 0.5], ["O", "8a", 0.125, 0.125, 0.125], ["O", "48f", 0.4311, 0.125, 0.125]], "relaxed_in": "r²SCAN", "starting_structure": "a guess, made by putting other elements into another crystal's structure, and relaxing or resizing it with learned potentials"}, "ground_state": {"method": "r²SCAN", "program": "dft", "energy_above_hull_meV_per_atom": 0}, "notes_on_the_results": {"notes": ["By their coarse meshes of k-points, the list's energies can be several meV off.", "Spins are opposed in half of the Ru–Ru pairs at 3.57 Å.", "This is the lowest state found from 23 collinear starts. The list's distances and energies, per Ru, are from rougher runs with fewer k-points, on the structure relaxed from parallel spins. With the two compared states relaxed and with the full k-points, this state lies 24 meV per Ru below parallel spins. The list leaves out further states, from +16.6 up.", "In its magnetic order, a distortion strains the crystal by up to 0.4% and shifts atoms by up to 0.09 Å, which is averaged out in the structure that is given. Before that averaging, 3/4 of Ru has 6 O (2 at 1.88 and 4 at 1.94 Å) and 1/4 has 6 O at 1.90 Å.", "The ground state leaves out spin–orbit coupling, which is strong on Ru, and can change or remove the moments, and with them the order and any gap."]}}